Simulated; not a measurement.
{"material": "amorphous Si₈₆Sc₁₄ oxide", "family": "silicate, aluminate and oxynitride glasses", "design": {"Al": 0, "Mg": 0, "Sr": 0, "La": 0, "Y": 0, "Sc": 14, "Ta": 0, "Ti": 0, "nitrogen": 0}, "nominal_atomic_percent": {"Si": 29.35, "Sc": 4.78, "O": 65.87}, "method": "One small cell of this glass, which a learned potential quenched from the melt. r²SCAN in the DFT code relaxed the atoms without spin, in a cell whose volume the potential had set, and HSE06 was run on the result. A gap lies between a cell's highest filled and lowest empty levels at Γ, so tail and defect states count. The formation energy is from the elements' crystals and O₂ and N₂ molecules, with no correction. The quench is many orders of magnitude faster than any real melt's, and the glass has no hydrogen or pores, so a deposited film may be denser or lighter. This composition may crystallise or unmix when it is really melted.", "check_against_measurements": "None of these values has been checked against measurements.", "atoms_in_the_cell": {"O": 52, "Sc": 4, "Si": 23}, "shows_crystalline_order": false, "formation_energy_ev_per_atom": -2.979, "r2scan_gap_ev": 4.513, "hse06_gap_ev": 5.765, "relaxation": {"converged": true, "steps": 7, "energy_change_ev": -0.108, "largest_force_left_ev_per_angstrom": 0.026}, "structure_from_the_learned_potential": {"cubic_cell_side_angstrom": 10.568, "positions_angstrom": {"O": [[5.818, 1.129, 4.047], [0.484, 0.401, 9.28], [7.447, 7.75, 2.384], [4.542, 1.583, 8.71], [6.229, 0.886, 6.917], [10.069, 5.53, 9.302], [6.467, 8.024, 10.344], [4.549, 3.692, 4.011], [8.069, 1.795, 1.068], [5.653, 9.527, 5.354], [10.37, 1.391, 4.333], [1.848, 2.426, 8.149], [4.045, 5.343, 0.231], [2.698, 4.974, 2.701], [7.114, 3.331, 7.843], [7.783, 7.496, 5.072], [4.214, 9.797, 3.192], [6.988, 7.657, 7.65], [0.352, 3.58, 2.969], [8.099, 0.561, 5.285], [1.347, 1.194, 2.189], [2.283, 5.605, 8.824], [5.352, 9.547, 8.512], [4.893, 4.603, 8.493], [6.089, 0.158, 1.541], [6.914, 0.697, 9.58], [8.507, 4.425, 0.836], [0.718, 6.184, 3.562], [1.504, 8.558, 9.17], [2.681, 0.067, 7.904], [7.354, 5.441, 9.357], [2.496, 2.848, 0.458], [2.631, 0.089, 0.073], [9.057, 3.046, 5.964], [3.987, 1.545, 1.971], [0.749, 5.15, 0.927], [10.242, 1.106, 6.978], [2.777, 4.741, 5.597], [10.195, 2.902, 9.17], [3.203, 8.093, 4.989], [3.728, 2.278, 6.327], [6.717, 3.412, 5.248], [4.556, 7.128, 8.787], [8.267, 9.662, 0.712], [6.252, 3.354, 10.423], [6.792, 5.45, 3.656], [9.622, 7.392, 7.148], [6.4, 3.378, 2.353], [7.973, 5.415, 6.523], [8.823, 7.063, 0.305], [2.279, 2.408, 4.278], [5.353, 7.462, 3.845]], "Sc": [[2.484, 6.3, 4.423], [0.566, 7.008, 8.417], [3.953, 3.92, 1.528], [1.076, 4.145, 9.834]], "Si": [[7.353, 0.425, 0.549], [1.865, 10.111, 9.261], [8.737, 5.571, 10.234], [4.544, 8.751, 4.418], [0.305, 1.717, 8.358], [6.923, 7.065, 3.759], [5.889, 8.05, 8.802], [8.135, 7.037, 6.631], [7.747, 3.842, 6.435], [0.916, 2.149, 3.454], [7.72, 8.126, 0.818], [3.229, 1.615, 7.732], [6.372, 4.178, 9.002], [2.555, 1.341, 1.107], [5.062, 0.519, 2.717], [5.781, 0.534, 8.433], [7.395, 3.264, 1.036], [1.028, 5.009, 2.487], [6.462, 0.389, 5.399], [6.159, 3.988, 3.872], [9.408, 1.489, 5.635], [3.89, 5.708, 9.224], [3.328, 3.319, 5.12]]}}, "structure_relaxed_by_dft": {"cubic_cell_side_angstrom": 10.568, "positions_angstrom": {"O": [[5.836, 1.106, 4.04], [0.465, 0.424, 9.341], [7.342, 7.765, 2.375], [4.518, 1.557, 8.713], [6.207, 0.899, 6.906], [10.069, 5.565, 9.306], [6.455, 8.044, 10.322], [4.593, 3.678, 4.041], [8.067, 1.795, 1.019], [5.711, 9.511, 5.348], [10.403, 1.397, 4.379], [1.839, 2.443, 8.21], [4.017, 5.3, 0.201], [2.743, 4.892, 2.675], [7.113, 3.357, 7.819], [7.759, 7.503, 5.059], [4.244, 9.772, 3.209], [6.96, 7.629, 7.636], [0.378, 3.582, 3.002], [8.119, 0.573, 5.314], [1.33, 1.186, 2.2], [2.278, 5.611, 8.786], [5.333, 9.533, 8.457], [4.901, 4.635, 8.46], [6.065, 0.185, 1.523], [6.892, 0.677, 9.562], [8.501, 4.432, 0.816], [0.842, 6.187, 3.552], [1.482, 8.56, 9.157], [2.635, 0.075, 7.909], [7.362, 5.462, 9.344], [2.49, 2.828, 0.463], [2.624, 0.08, 0.078], [9.115, 3.044, 6.024], [3.959, 1.537, 1.997], [0.756, 5.126, 0.947], [10.264, 1.083, 7.014], [2.816, 4.773, 5.572], [10.174, 2.921, 9.182], [3.192, 8.131, 5.041], [3.699, 2.301, 6.359], [6.808, 3.392, 5.201], [4.528, 7.136, 8.808], [8.242, 9.664, 0.72], [6.261, 3.378, 10.391], [6.784, 5.451, 3.646], [9.601, 7.404, 7.149], [6.419, 3.377, 2.332], [7.981, 5.419, 6.504], [8.79, 7.067, 0.343], [2.312, 2.404, 4.278], [5.291, 7.413, 3.909]], "Sc": [[2.624, 6.31, 4.342], [0.562, 7.025, 8.385], [3.96, 3.881, 1.487], [1.072, 4.148, 9.851]], "Si": [[7.333, 0.424, 0.536], [1.832, 10.114, 9.269], [8.735, 5.599, 10.233], [4.54, 8.755, 4.467], [0.288, 1.725, 8.396], [6.873, 7.066, 3.766], [5.872, 8.041, 8.788], [8.119, 7.04, 6.616], [7.781, 3.844, 6.422], [0.937, 2.146, 3.468], [7.679, 8.134, 0.824], [3.191, 1.618, 7.749], [6.375, 4.214, 8.974], [2.529, 1.323, 1.116], [5.046, 0.514, 2.722], [5.753, 0.52, 8.416], [7.401, 3.265, 0.999], [1.076, 4.986, 2.496], [6.486, 0.386, 5.399], [6.183, 3.974, 3.858], [9.442, 1.487, 5.673], [3.87, 5.707, 9.208], [3.332, 3.329, 5.126]]}}, "run_times": ["a learned potential's quench at 7 K/ps in LAMMPS, 4 melts to a run, 4 runs (399 to 401 atoms): 3,362 to 3,665 s each on 4 vCPUs (AMD EPYC).", "a learned potential's quench of 6 small cells in LAMMPS (79 atoms): 285 s on 4 vCPUs (AMD EPYC).", "r²SCAN relaxation, 6 runs (79 to 82 atoms): 41 to 97 s each on 16 vCPUs (AMD EPYC, Intel Xeon).", "r²SCAN single point, 6 runs (79 to 82 atoms): 6 to 11 s each on 16 vCPUs (AMD EPYC).", "HSE06 single point, 6 runs (79 to 82 atoms): 19 to 23 s each on 16 vCPUs (AMD EPYC, Intel Xeon)."]}